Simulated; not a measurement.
{"subject": "Diffusion of Cu in place of Ni, with one Ni vacancy, along the Σ5 (210)[001] symmetric tilt boundary of NiAl (CsCl type)", "series": ["Vacancies, alone or with a guest, diffusing along the Σ5 (210)[001] symmetric tilt boundary of NiAl (CsCl type), in which the moving element changes", "Diffusion of Cu in place of Ni, with one Ni vacancy, along grain boundaries of NiAl (CsCl type), in which the boundary changes"], "method": "Plane-wave PAW r²SCAN, at a cutoff of 480 eV, with no spin–orbit coupling, zero-point energy, tunnelling or entropy. The periodic cell has 176 sites and one defect, 8.6 Å from its images. Its size is fixed, as are the atoms at its second boundary, 14.4 Å away. The perfect crystal's cell has 128 sites, and meshes that are about as dense. A learned potential proposed the defect's forms and the hops between them, some of several atoms at once, within about 4.5 Å of the boundary. An optimiser of ours then relaxed on r²SCAN's forces the forms that might be lowest, and the forms and saddles of the lowest routes, aiming at 0.03 eV/Å, on 5 k-points and with a Gaussian smearing of 0.25 eV. Those runs had no spin. It passed by those of the host's hops that the potential, corrected by the case's DFT results, put about 0.3 eV or more under their route's top. Hops in which atoms pass from site to site in a ring round the cell, or that take an antisite about half its width from the rest of the defect, were left out. Each relaxed hop was traced from end to end, in steps that move no atom by more than about 1 Å, so a short one may have no points but its ends and its top. No frequencies were calculated. Each energy is a single point on 27 k-points, with a search for lower electronic states, extrapolated from a smearing of 0.15 eV. There the program solves a few k-points and interpolates to the rest, and the search's trials take a coarser mesh. The other methods are such single points on r²SCAN's deciding structures, on 27 k-points, scaled to their own volume of NiAl: PBEsol (360 eV, lengths × 0.9993) and RPBE (360 eV, lengths × 1.0186). Lengths, charges and moments are r²SCAN's. A route is a chain of hops that carries Cu on without end, at least partly along the named direction, and its migration barrier is its highest point over that defect's lowest form. A guest and its vacancy or extra atom travel together, within about half the cell's width, so routes on which they part are left out. Of the host's atoms only Ni was sent from site to site, so forms and routes with antisites weren't sought, though any that turned up count. They could raise or lower the barrier. Each migration barrier counts from the lowest state in its own cell, so where the boundary binds the mover it can have a higher one than the crystal and still carry more.", "known_errors": "In random cases without a gap, a second search, twice as hard and on another potential, changed the easiest direction's value by 0.03 eV on average (2% of the mean value), and by over 0.1 eV in 4 of 32, and the other direction's by 0.02 eV on average (1% of the mean value), and by over 0.1 eV in 3 of 32. In tests, mostly of metals' grain boundaries, a new search in a cell of about twice the area changed the easiest direction's value by 0.15 eV on average (8% of the mean value), and by over 0.1 eV in 7 of 12, and the other direction's by 0.13 eV on average (6% of the mean value), and by over 0.1 eV in 3 of 11. One ordered boundary or interface at 0 K isn't a real one, which is more disordered and has many routes. ", "lab_check": "Too few measurements could be compared to pass or fail our migration barriers in conducting compounds. The mean error of r²SCAN was 1.56 eV for 3 loosely measured activation energies of guests in films of TiN (205% of their size, with all of ours too high). Such measurements disagree widely, and a film may have open gaps between its grains.", "clean_boundary": {"method": "r²SCAN", "crystal": "CsCl type", "sigma": 5, "disorientation_deg": 36.87, "energy_J_m2": 1.189, "excess_volume_A": 0.34, "work_of_separation_J_m2": 3.28, "roomiest_hole_radius_A": 1.98, "roomiest_hole_radius_in_the_bulk_A": 1.6, "repeat_in_coincidence_cells": 1, "found_by": "A search of 932 trials on interatomic potentials, ranked by the learned PET-MAD, varied the grains' slide, the boundary's number of atoms and its repeat, at the crystal's composition. r²SCAN relaxed the lowest candidates, and this is the lowest of those that ended soundly, or the simplest that ties with it."}, "doubts": ["At the boundary a lone Ni vacancy's lowest route passes through antisites in r²SCAN. Those weren't sought systematically beside the guest, so the guest's barrier may be too high, and its values don't compare with that vacancy's."], "in_the_perfect_crystal": [{"defect": "Cu in place of Ni, with one Ni vacancy", "searched": {"PET-MAD": {"starts": 20, "forms": 4, "paths": 13}, "r²SCAN": {"forms": 4, "paths": 2}}, "forms": [{"form": "A", "Cu": {"neighbours_A": {"Al": [2.5, 2.5, 2.5, 2.52, 2.52, 2.52, 2.53, 2.55], "Ni": [2.85, 2.85, 2.85, 2.89, 2.89, 2.89]}, "next_atom_beyond_those_A": 4.03, "Voronoi_volume_A3": 12.2, "from_the_nearest_Ni_site_A": 0.03, "Bader_charge_e": -1.44}, "emptiest_Ni_site_before_it_was_emptied": {"neighbours_A": {"Al": [2.48, 2.48, 2.48, 2.48, 2.48, 2.48, 2.48, 2.48], "Ni": [2.86, 2.86, 2.86, 2.86, 2.86, 2.86]}, "next_atom_beyond_those_A": 4.05, "Voronoi_volume_A3": 11.7}, "nearest_atom_to_that_site_now_A": 2.38, "Cu_to_that_A": 4.93, "over_the_lowest_form_eV": {"r²SCAN": 0.0}}, {"form": "B", "Cu": {"neighbours_A": {"Al": [2.5, 2.51, 2.52, 2.52, 2.52, 2.52, 2.53, 2.53], "Ni": [2.85, 2.85, 2.86, 2.86, 2.89, 2.89]}, "next_atom_beyond_those_A": 4.02, "Voronoi_volume_A3": 12.1, "from_the_nearest_Ni_site_A": 0.03, "Bader_charge_e": -1.38}, "emptiest_Ni_site_before_it_was_emptied": {"neighbours_A": {"Al": [2.48, 2.48, 2.48, 2.48, 2.48, 2.48, 2.48, 2.48], "Ni": [2.86, 2.86, 2.86, 2.86, 2.86, 2.86]}, "next_atom_beyond_those_A": 4.05, "Voronoi_volume_A3": 11.7}, "nearest_atom_to_that_site_now_A": 2.4, "Cu_to_that_A": 4.02, "over_the_lowest_form_eV": {"r²SCAN": 0.0}}, {"form": "C", "Cu": {"neighbours_A": {"Al": [2.51, 2.51, 2.51, 2.51, 2.51, 2.51, 2.51, 2.51], "Ni": [2.83, 2.83, 2.88, 2.88, 2.88, 2.88]}, "next_atom_beyond_those_A": 4.05, "Voronoi_volume_A3": 12.1, "from_the_nearest_Ni_site_A": 0.0, "Bader_charge_e": -1.45}, "emptiest_Ni_site_before_it_was_emptied": {"neighbours_A": {"Al": [2.48, 2.48, 2.48, 2.48, 2.48, 2.48, 2.48, 2.48], "Ni": [2.86, 2.86, 2.86, 2.86, 2.86, 2.86]}, "next_atom_beyond_those_A": 4.05, "Voronoi_volume_A3": 11.7}, "nearest_atom_to_that_site_now_A": 2.42, "Cu_to_that_A": 5.73, "over_the_lowest_form_eV": {"r²SCAN": 0.05}}, {"form": "D", "Cu": {"neighbours_A": {"Al": [2.5, 2.5, 2.5, 2.5, 2.52, 2.52, 2.52, 2.52], "Ni": [2.82, 2.85, 2.85, 2.85, 2.85]}, "next_atom_beyond_those_A": 4.03, "Voronoi_volume_A3": 12.2, "from_the_nearest_Ni_site_A": 0.03, "Bader_charge_e": -1.69}, "emptiest_Ni_site_before_it_was_emptied": {"neighbours_A": {"Al": [2.48, 2.48, 2.48, 2.48, 2.48, 2.48, 2.48, 2.48], "Ni": [2.86, 2.86, 2.86, 2.86, 2.86, 2.86]}, "next_atom_beyond_those_A": 4.05, "Voronoi_volume_A3": 11.7}, "nearest_atom_to_that_site_now_A": 2.43, "Cu_to_that_A": 2.9, "over_the_lowest_form_eV": {"r²SCAN": 0.08}}], "main_hops": [{"hop": 1, "between_forms": ["D", "D"], "atoms_that_move_A": [["Cu", 2.93]], "Cu_at_the_top": {"neighbours_A": {"Al": [2.27, 2.28, 2.29, 2.3]}, "next_atom_beyond_those_A": 3.16, "Voronoi_volume_A3": 15.7}, "top_over_its_two_ends_eV": {"r²SCAN": [2.32, 2.32]}, "top_over_the_lowest_form_eV": {"r²SCAN": 2.4}}, {"hop": 2, "between_forms": ["B", "D"], "atoms_that_move_A": [["Ni", 2.95]], "Ni_at_the_top": {"neighbours_A": {"Al": [2.2, 2.23, 2.27, 2.32]}, "next_atom_beyond_those_A": 3.03, "Voronoi_volume_A3": 15.3}, "top_over_its_two_ends_eV": {"r²SCAN": [2.82, 2.74]}, "top_over_the_lowest_form_eV": {"r²SCAN": 2.82}}], "lowest_route_in_any_direction": {"hops_in_a_repeat": 5, "repeat_A": 2.86, "highest_hop": 2, "migration_barrier_eV": {"r²SCAN": 2.82, "PBEsol": 2.67, "RPBE": 2.41}}}], "at_the_boundary": [{"defect": "Cu in place of Ni, with one Ni vacancy", "searched": {"PET-MAD": {"starts": 114, "forms": 102, "paths": 342}, "r²SCAN": {"forms": 20, "paths": 12, "further_tops_looked_at": 2}}, "forms": [{"form": "A", "Cu": {"height_A": 0.22, "neighbours_A": {"Al": [2.45, 2.49, 2.52, 2.52, 2.57, 2.59], "Ni": [2.45, 2.77, 2.8, 2.87, 3.01]}, "next_atom_beyond_those_A": 3.64, "Voronoi_volume_A3": 13.9, "from_the_nearest_Ni_site_A": 0.18, "Bader_charge_e": -1.19}, "emptiest_Ni_site_before_it_was_emptied": {"height_A": 1.6, "neighbours_A": {"Al": [2.37, 2.37, 2.43, 2.43, 2.44, 2.44], "Ni": [2.48, 2.48, 2.68, 2.76, 2.86, 2.86]}, "next_atom_beyond_those_A": 3.4, "Voronoi_volume_A3": 11.3}, "nearest_atom_to_that_site_now_A": 2.28, "Cu_to_that_A": 2.31, "over_the_lowest_form_eV": {"r²SCAN": 0.0}}, {"form": "B", "Cu": {"height_A": 0.35, "neighbours_A": {"Ni": [2.44, 2.47, 2.7, 2.81, 2.88, 2.93], "Al": [2.45, 2.49, 2.5, 2.52, 2.57, 2.72]}, "next_atom_beyond_those_A": 3.77, "Voronoi_volume_A3": 12.6, "from_the_nearest_Ni_site_A": 0.08, "Bader_charge_e": -1.08}, "emptiest_Ni_site_before_it_was_emptied": {"height_A": 4.05, "neighbours_A": {"Al": [2.47, 2.47, 2.48, 2.48, 2.49, 2.49, 2.5, 2.5], "Ni": [2.75, 2.86, 2.86, 2.86, 2.89, 2.9]}, "next_atom_beyond_those_A": 3.96, "Voronoi_volume_A3": 11.7}, "nearest_atom_to_that_site_now_A": 2.34, "Cu_to_that_A": 4.83, "over_the_lowest_form_eV": {"r²SCAN": 0.04}}, {"form": "C", "Cu": {"height_A": 0.32, "neighbours_A": {"Ni": [2.45, 2.45, 2.66, 2.7, 2.7, 3.06], "Al": [2.46, 2.46, 2.49, 2.49, 2.57, 2.71]}, "next_atom_beyond_those_A": 3.78, "Voronoi_volume_A3": 12.3, "from_the_nearest_Ni_site_A": 0.05, "Bader_charge_e": -1.08}, "emptiest_Ni_site_before_it_was_emptied": {"height_A": 0.35, "neighbours_A": {"Al": [2.4, 2.4, 2.42, 2.42, 2.57, 2.64], "Ni": [2.48, 2.48, 2.67, 2.86, 2.86, 2.96]}, "next_atom_beyond_those_A": 3.85, "Voronoi_volume_A3": 12.1}, "nearest_atom_to_that_site_now_A": 2.27, "Cu_to_that_A": 5.72, "over_the_lowest_form_eV": {"r²SCAN": 0.11}}, {"form": "D", "Cu": {"height_A": 0.33, "neighbours_A": {"Ni": [2.39, 2.44, 2.62, 2.7, 2.96], "Al": [2.4, 2.43, 2.45, 2.48, 2.53, 2.75]}, "next_atom_beyond_those_A": 3.68, "Voronoi_volume_A3": 12.0, "from_the_nearest_Ni_site_A": 0.16, "Bader_charge_e": -1.41}, "emptiest_Ni_site_before_it_was_emptied": {"height_A": 0.35, "neighbours_A": {"Al": [2.4, 2.4, 2.42, 2.42, 2.57, 2.64], "Ni": [2.48, 2.48, 2.67, 2.86, 2.86, 2.96]}, "next_atom_beyond_those_A": 3.85, "Voronoi_volume_A3": 12.1}, "nearest_atom_to_that_site_now_A": 2.27, "Cu_to_that_A": 3.01, "over_the_lowest_form_eV": {"r²SCAN": 0.14}}, {"form": "E", "Cu": {"height_A": 0.34, "neighbours_A": {"Ni": [2.45, 2.45, 2.67, 2.86, 2.86, 2.97], "Al": [2.45, 2.45, 2.5, 2.5, 2.59, 2.67]}, "next_atom_beyond_those_A": 3.83, "Voronoi_volume_A3": 12.5, "from_the_nearest_Ni_site_A": 0.01, "Bader_charge_e": -1.1}, "emptiest_Ni_site_before_it_was_emptied": {"height_A": 1.62, "neighbours_A": {"Al": [2.39, 2.42, 2.42, 2.45, 2.45, 2.47, 2.47], "Ni": [2.75, 2.78, 2.86, 2.86, 2.96]}, "next_atom_beyond_those_A": 3.73, "Voronoi_volume_A3": 12.1}, "nearest_atom_to_that_site_now_A": 2.32, "Cu_to_that_A": 3.95, "over_the_lowest_form_eV": {"r²SCAN": 0.2}}, {"form": "F", "Cu": {"height_A": 2.65, "neighbours_A": {"Al": [2.53, 2.55, 2.55, 2.56, 2.56, 2.59, 2.59, 2.62], "Ni": [2.57, 2.75, 2.83, 2.87, 2.9, 2.99]}, "next_atom_beyond_those_A": 3.86, "Voronoi_volume_A3": 12.4, "from_the_nearest_Ni_site_A": 0.15, "Bader_charge_e": -1.0}, "emptiest_Ni_site_before_it_was_emptied": {"height_A": 0.35, "neighbours_A": {"Al": [2.4, 2.4, 2.42, 2.42, 2.57, 2.64], "Ni": [2.48, 2.48, 2.67, 2.86, 2.86, 2.96]}, "next_atom_beyond_those_A": 3.85, "Voronoi_volume_A3": 12.1}, "nearest_atom_to_that_site_now_A": 2.22, "Cu_to_that_A": 3.8, "over_the_lowest_form_eV": {"r²SCAN": 0.29}}, {"form": "G", "Cu": {"height_A": 2.71, "neighbours_A": {"Al": [2.49, 2.5, 2.53, 2.54, 2.55, 2.58, 2.59, 2.61], "Ni": [2.63, 2.74, 2.8, 2.89, 2.92]}, "next_atom_beyond_those_A": 3.88, "Voronoi_volume_A3": 12.5, "from_the_nearest_Ni_site_A": 0.06, "Bader_charge_e": -1.32}, "emptiest_Ni_site_before_it_was_emptied": {"height_A": 2.74, "neighbours_A": {"Al": [2.48, 2.48, 2.49, 2.49, 2.51, 2.51, 2.56, 2.56], "Ni": [2.67, 2.78, 2.86, 2.86, 2.87, 2.9]}, "next_atom_beyond_those_A": 3.92, "Voronoi_volume_A3": 11.9}, "nearest_atom_to_that_site_now_A": 2.42, "Cu_to_that_A": 2.91, "over_the_lowest_form_eV": {"r²SCAN": 0.47}}, {"form": "H", "Cu": {"height_A": 1.57, "neighbours_A": {"Al": [2.41, 2.46, 2.46, 2.49, 2.49, 2.52, 2.52], "Ni": [2.74, 2.85, 2.86, 2.86]}, "next_atom_beyond_those_A": 3.68, "Voronoi_volume_A3": 12.8, "from_the_nearest_Ni_site_A": 0.1, "Bader_charge_e": -1.9}, "emptiest_Ni_site_before_it_was_emptied": {"height_A": 2.74, "neighbours_A": {"Al": [2.48, 2.48, 2.49, 2.49, 2.51, 2.51, 2.56, 2.56], "Ni": [2.67, 2.78, 2.86, 2.86, 2.87, 2.9]}, "next_atom_beyond_those_A": 3.92, "Voronoi_volume_A3": 11.9}, "nearest_atom_to_that_site_now_A": 2.41, "Cu_to_that_A": 2.87, "over_the_lowest_form_eV": {"r²SCAN": 0.49}}, {"form": "I", "Cu": {"height_A": 2.73, "neighbours_A": {"Al": [2.5, 2.5, 2.51, 2.51, 2.54, 2.54, 2.6, 2.61], "Ni": [2.61, 2.85, 2.86, 2.86, 2.87]}, "next_atom_beyond_those_A": 3.9, "Voronoi_volume_A3": 12.4, "from_the_nearest_Ni_site_A": 0.04, "Bader_charge_e": -1.4}, "emptiest_Ni_site_before_it_was_emptied": {"height_A": 1.62, "neighbours_A": {"Al": [2.39, 2.42, 2.42, 2.45, 2.45, 2.47, 2.47], "Ni": [2.75, 2.78, 2.86, 2.86, 2.96]}, "next_atom_beyond_those_A": 3.73, "Voronoi_volume_A3": 12.1}, "nearest_atom_to_that_site_now_A": 2.31, "Cu_to_that_A": 2.81, "over_the_lowest_form_eV": {"r²SCAN": 0.5}}], "main_hops": [{"hop": 1, "between_forms": ["D", "D"], "atoms_that_move_A": [["Cu", 3.16]], "Cu_at_the_top": {"height_A": 0.35, "neighbours_A": {"Ni": [2.23], "Al": [2.28, 2.28]}, "next_atom_beyond_those_A": 2.8, "Voronoi_volume_A3": 15.2, "Bader_charge_e": -0.77}, "top_over_its_two_ends_eV": {"r²SCAN": [1.58, 1.58]}, "top_over_the_lowest_form_eV": {"r²SCAN": 1.72}}, {"hop": 2, "between_forms": ["C", "E"], "atoms_that_move_A": [["Ni", 3.1]], "Ni_at_the_top": {"height_A": 0.52, "neighbours_A": {"Al": [2.18, 2.2, 2.53, 2.56], "Ni": [2.34, 2.5, 2.55, 2.68]}, "next_atom_beyond_those_A": 3.0, "Voronoi_volume_A3": 12.9}, "top_over_its_two_ends_eV": {"r²SCAN": [1.77, 1.68]}, "top_over_the_lowest_form_eV": {"r²SCAN": 1.88}}, {"hop": 3, "between_forms": ["H", "I"], "atoms_that_move_A": [["Cu", 2.91]], "Cu_at_the_top": {"height_A": 1.81, "neighbours_A": {"Al": [2.3, 2.32, 2.38, 2.44]}, "next_atom_beyond_those_A": 2.77, "Voronoi_volume_A3": 15.6, "Bader_charge_e": -1.35}, "top_over_its_two_ends_eV": {"r²SCAN": [1.51, 1.51]}, "top_over_the_lowest_form_eV": {"r²SCAN": 2.0}}, {"hop": 4, "between_forms": ["G", "one that isn't listed"], "atoms_that_move_A": [["Ni", 2.89]], "Ni_at_the_top": {"height_A": 1.81, "neighbours_A": {"Al": [2.23, 2.3, 2.31, 2.48, 2.75], "Ni": [2.76, 2.83], "Cu": [2.79]}, "next_atom_beyond_those_A": 3.18, "Voronoi_volume_A3": 14.7, "Bader_charge_e": -1.8}, "top_over_the_lowest_form_eV": {"r²SCAN": 2.23}}, {"hop": 5, "between_forms": ["one that isn't listed", "one that isn't listed"], "atoms_that_move_A": [["Ni", 2.88]], "Ni_at_the_top": {"height_A": 1.81, "neighbours_A": {"Al": [2.26, 2.29, 2.37, 2.42]}, "next_atom_beyond_those_A": 2.73, "Voronoi_volume_A3": 15.0, "Bader_charge_e": -1.77}, "top_over_the_lowest_form_eV": {"r²SCAN": 2.23}}, {"hop": 6, "between_forms": ["F", "G"], "atoms_that_move_A": [["Ni", 2.65]], "Ni_at_the_top": {"height_A": 1.23, "neighbours_A": {"Al": [2.21, 2.27, 2.31, 2.43]}, "next_atom_beyond_those_A": 2.75, "Voronoi_volume_A3": 14.7, "Bader_charge_e": -1.52}, "top_over_its_two_ends_eV": {"r²SCAN": [2.03, 1.85]}, "top_over_the_lowest_form_eV": {"r²SCAN": 2.32}}], "lowest_route_along_[001]": {"hops_in_a_repeat": 11, "repeat_A": {"[001]": 2.86, "[1-20]": 0.0}, "highest_hop": 2, "migration_barrier_eV": {"r²SCAN": 1.88, "PBEsol": 1.76, "RPBE": 1.67}}, "lowest_route_along_[1-20]": {"hops_in_a_repeat": 15, "repeat_A": {"[001]": 0.0, "[1-20]": 6.4}, "highest_hop": 6, "migration_barrier_eV": {"r²SCAN": 2.32, "PBEsol": 2.18, "RPBE": 1.96}}}], "result": {"in the perfect crystal": {"migration_barrier_eV": {"r²SCAN": 2.82, "PBEsol": 2.67, "RPBE": 2.41}}, "along [001]": {"migration_barrier_eV": {"r²SCAN": 1.88, "PBEsol": 1.76, "RPBE": 1.67}}, "along [1-20]": {"migration_barrier_eV": {"r²SCAN": 2.32, "PBEsol": 2.18, "RPBE": 1.96}}, "segregation_energy_eV_negative_if_bound": {"r²SCAN": -0.35, "PBEsol": -0.32, "RPBE": -0.33}, "easiest_top_over_the_lowest_state_in_the_perfect_crystal_eV": {"r²SCAN": 1.53, "PBEsol": 1.45, "RPBE": 1.34}, "easiest_direction_less_the_perfect_crystal_eV": {"r²SCAN": -0.95, "PBEsol": -0.91, "RPBE": -0.74}, "agreement": "The methods agree on the sign. In r²SCAN, PBEsol and RPBE the migration barrier is lower along the boundary. They span 0.21 eV, or 22% of the largest.", "with_the_segregation_energy_counted": {"about": "That difference plus the segregation energy is the change in the activation energy of the flux that this defect carries, while it's dilute and in equilibrium with the perfect crystal. A strongly bound one soon fills its sites, and then gains less. Another defect may carry more.", "easiest_direction_less_the_perfect_crystal_eV": {"r²SCAN": -1.29, "PBEsol": -1.22, "RPBE": -1.07}, "agreement": "The methods agree on the sign. In r²SCAN, PBEsol and RPBE that flux has a lower activation energy along the boundary. They span 0.22 eV, or 17% of the largest."}, "log10_rates": {"about": "The common logarithm of (kT/h) exp(−E/kT), per second, with that migration barrier as E. The prefactor is assumed, and entropies and correlation are left out, so it may be off by a few powers of ten. It's for a defect that is already there.", "at_100_C": {"easiest direction": {"r²SCAN": -12.5, "PBEsol": -10.9, "RPBE": -9.7, "spread": 2.8}, "perfect crystal": {"r²SCAN": -25.2, "PBEsol": -23.2, "RPBE": -19.7, "spread": 5.5}}, "at_400_C": {"easiest direction": {"r²SCAN": -0.9, "PBEsol": -0.0, "RPBE": 0.6, "spread": 1.5}, "perfect crystal": {"r²SCAN": -8.0, "PBEsol": -6.8, "RPBE": -4.9, "spread": 3.1}}}}, "structures": {"of": "Cu in place of Ni, with one Ni vacancy, at the boundary, relaxed in r²SCAN", "cell_A": [[5.7275, 6.4036, 0.0], [-5.7275, 6.4036, 0.0], [0.0, 0.0, 28.8485]], "boundary_at_z_A": 14.42, "symbols": "Al Al Al Al Al Al Al Al Al Al Al Al Ni Ni Ni Ni Ni Ni Ni Ni Ni Ni Ni Ni Al Al Al Al Al Al Al Al Al Al Al Al Al Al Al Al Al Al Al Al Al Al Al Al Al Al Al Al Al Al Al Al Al Al Al Al Al Al Al Al Al Al Al Al Al Al Al Al Al Al Al Al Al Al Al Al Al Al Al Al Al Al Al Al Al Al Al Al Al Al Al Al Al Al Al Al Ni Ni Ni Ni Ni Ni Ni Ni Ni Ni Ni Ni Ni Ni Ni Ni Ni Ni Ni Ni Ni Ni Ni Ni Ni Ni Ni Ni Ni Ni Ni Ni Ni Ni Ni Ni Ni Ni Ni Ni Ni Ni Ni Ni Ni Ni Ni Ni Ni Ni Ni Ni Ni Ni Ni Ni Ni Ni Ni Ni Ni Ni Ni Ni Ni Ni Ni Ni Ni Ni Ni Ni Ni Ni Cu", "lowest_form_A": [[-2.15, 10.8, 0.75], [-2.15, 8.12, 1.89], [-0.72, 8.63, 28.1], [0.72, 4.4, 0.75], [0.72, 1.72, 1.89], [2.15, 2.23, 28.1], [0.72, 10.8, 0.75], [0.72, 8.12, 1.89], [2.15, 8.63, 28.1], [3.58, 10.8, 0.75], [3.58, 8.12, 1.89], [5.01, 8.63, 28.1], [-0.72, 12.58, 1.6], [-2.15, 10.45, 27.23], [-2.15, 6.72, 28.5], [2.15, 6.18, 1.6], [0.72, 4.04, 27.23], [0.72, 0.32, 28.5], [2.15, 12.58, 1.6], [0.72, 10.45, 27.23], [0.72, 6.72, 28.5], [5.01, 12.58, 1.6], [3.58, 10.45, 27.23], [3.58, 6.72, 28.5], [-2.15, 11.94, 3.39], [-2.15, 9.39, 4.58], [-2.14, 6.83, 5.88], [-2.15, 10.67, 7.18], [-2.15, 8.12, 8.43], [-2.15, 11.96, 9.75], [-2.15, 9.41, 10.99], [-2.13, 6.83, 12.31], [-2.16, 10.58, 13.7], [-0.73, 8.45, 15.17], [-0.72, 11.14, 16.36], [-0.72, 7.3, 17.82], [-0.73, 9.82, 19.0], [-0.72, 12.39, 20.28], [-0.73, 8.54, 21.59], [-0.72, 11.09, 22.85], [-0.72, 7.25, 24.16], [-0.72, 9.8, 25.39], [-0.72, 12.37, 26.73], [0.72, 5.54, 3.39], [0.72, 2.99, 4.58], [0.72, 0.42, 5.88], [0.72, 4.26, 7.18], [0.72, 1.72, 8.44], [0.72, 5.56, 9.75], [0.72, 2.99, 10.99], [0.75, 0.41, 12.28], [0.71, 4.16, 13.68], [2.1, 1.97, 15.21], [2.13, 4.69, 16.31], [2.1, 0.85, 17.73], [2.14, 3.43, 19.0], [2.14, 5.99, 20.29], [2.13, 2.14, 21.57], [2.14, 4.69, 22.85], [2.14, 0.84, 24.16], [2.14, 3.4, 25.39], [2.15, 5.97, 26.72], [0.72, 11.94, 3.39], [0.72, 9.39, 4.58], [0.72, 6.83, 5.88], [0.72, 10.67, 7.18], [0.72, 8.12, 8.43], [0.72, 11.96, 9.74], [0.72, 9.41, 10.97], [0.71, 6.84, 12.29], [0.75, 10.56, 13.69], [2.13, 8.44, 15.16], [2.12, 11.18, 16.29], [2.13, 7.29, 17.82], [2.14, 9.82, 19.0], [2.14, 12.39, 20.29], [2.15, 8.54, 21.58], [2.14, 11.09, 22.85], [2.14, 7.25, 24.16], [2.15, 9.8, 25.39], [2.15, 12.37, 26.73], [3.58, 11.94, 3.39], [3.58, 9.39, 4.58], [3.58, 6.83, 5.88], [3.59, 10.67, 7.18], [3.59, 8.12, 8.44], [3.59, 11.96, 9.74], [3.6, 9.4, 10.99], [3.57, 6.82, 12.31], [3.59, 10.58, 13.69], [4.98, 8.48, 15.23], [5.0, 11.11, 16.32], [5.04, 7.25, 17.71], [5.0, 9.83, 18.99], [5.0, 12.39, 20.29], [5.01, 8.54, 21.57], [5.01, 11.09, 22.85], [5.01, 7.24, 24.16], [5.01, 9.8, 25.39], [5.01, 12.37, 26.72], [-0.71, 10.02, 2.64], [-0.71, 7.52, 3.93], [-0.71, 11.29, 5.27], [-0.71, 8.74, 6.49], [-0.71, 12.6, 7.82], [-0.72, 10.05, 9.08], [-0.71, 7.49, 10.37], [-0.72, 11.3, 11.71], [-0.71, 8.78, 12.82], [-2.1, 6.66, 16.02], [-2.17, 9.19, 17.07], [-2.15, 11.72, 18.34], [-2.17, 7.92, 19.66], [-2.16, 10.48, 20.9], [-2.16, 6.61, 22.23], [-2.16, 9.15, 23.5], [-2.15, 11.73, 24.79], [-2.15, 7.91, 26.1], [2.15, 3.61, 2.64], [2.15, 1.11, 3.92], [2.15, 4.89, 5.27], [2.15, 2.33, 6.49], [2.15, 6.2, 7.82], [2.15, 3.66, 9.11], [2.16, 1.07, 10.37], [2.15, 4.88, 11.71], [2.15, 2.32, 12.85], [2.11, 6.08, 14.07], [0.71, 2.82, 17.07], [0.71, 5.3, 18.35], [0.7, 1.5, 19.61], [0.71, 4.08, 20.9], [0.71, 0.2, 22.22], [0.71, 2.74, 23.5], [0.71, 5.33, 24.79], [0.71, 1.51, 26.1], [2.15, 10.02, 2.64], [2.15, 7.52, 3.93], [2.15, 11.29, 5.27], [2.16, 8.73, 6.49], [2.15, 12.6, 7.82], [2.16, 10.06, 9.1], [2.15, 7.49, 10.37], [2.17, 11.29, 11.69], [2.15, 8.75, 12.81], [2.15, 12.51, 14.11], [0.71, 6.66, 16.03], [0.72, 9.26, 17.05], [0.71, 11.7, 18.36], [0.71, 7.92, 19.69], [0.71, 10.48, 20.91], [0.71, 6.61, 22.23], [0.71, 9.15, 23.5], [0.71, 11.73, 24.8], [0.71, 7.91, 26.1], [5.01, 10.02, 2.64], [5.01, 7.52, 3.92], [5.02, 11.29, 5.27], [5.02, 8.73, 6.49], [5.02, 12.61, 7.81], [5.02, 10.06, 9.11], [5.01, 7.46, 10.4], [5.02, 11.29, 11.7], [5.03, 8.71, 12.85], [5.02, 12.49, 14.08], [3.51, 6.64, 16.01], [3.56, 9.21, 17.07], [3.55, 11.72, 18.33], [3.59, 7.92, 19.66], [3.58, 10.48, 20.91], [3.58, 6.61, 22.23], [3.58, 9.15, 23.5], [3.58, 11.73, 24.79], [3.58, 7.91, 26.1], [-0.62, 12.58, 14.2]], "top_of_the_easiest_route_A": [[-2.15, 10.8, 0.75], [-2.15, 8.12, 1.89], [-0.72, 8.63, 28.1], [0.72, 4.4, 0.75], [0.72, 1.72, 1.89], [2.15, 2.23, 28.1], [0.72, 10.8, 0.75], [0.72, 8.12, 1.89], [2.15, 8.63, 28.1], [3.58, 10.8, 0.75], [3.58, 8.12, 1.89], [5.01, 8.63, 28.1], [-0.72, 12.58, 1.6], [-2.15, 10.45, 27.23], [-2.15, 6.72, 28.5], [2.15, 6.18, 1.6], [0.72, 4.04, 27.23], [0.72, 0.32, 28.5], [2.15, 12.58, 1.6], [0.72, 10.45, 27.23], [0.72, 6.72, 28.5], [5.01, 12.58, 1.6], [3.58, 10.45, 27.23], [3.58, 6.72, 28.5], [-2.15, 11.94, 3.38], [-2.15, 9.38, 4.57], [-2.16, 6.82, 5.86], [-2.14, 10.64, 7.18], [-2.14, 8.1, 8.42], [-2.17, 11.95, 9.74], [-2.16, 9.36, 11.02], [-2.35, 6.73, 11.99], [-2.08, 10.36, 13.62], [-0.58, 8.72, 15.38], [-0.7, 11.14, 16.44], [-0.66, 7.23, 17.7], [-0.7, 9.84, 19.04], [-0.7, 12.38, 20.31], [-0.69, 8.54, 21.59], [-0.7, 11.08, 22.87], [-0.7, 7.24, 24.17], [-0.71, 9.8, 25.4], [-0.71, 12.37, 26.73], [0.71, 5.53, 3.39], [0.71, 2.98, 4.57], [0.69, 0.42, 5.86], [0.72, 4.25, 7.15], [0.68, 1.72, 8.37], [0.72, 5.53, 9.73], [0.71, 3.04, 10.95], [0.65, 0.46, 12.2], [0.74, 4.29, 13.73], [2.23, 2.02, 15.19], [2.14, 4.77, 16.28], [2.21, 0.86, 17.82], [2.15, 3.42, 19.05], [2.14, 5.98, 20.31], [2.18, 2.13, 21.6], [2.16, 4.68, 22.87], [2.16, 0.84, 24.16], [2.15, 3.4, 25.4], [2.15, 5.97, 26.73], [0.71, 11.94, 3.39], [0.71, 9.39, 4.58], [0.71, 6.81, 5.86], [0.69, 10.65, 7.18], [0.7, 8.09, 8.44], [0.68, 11.95, 9.71], [0.65, 9.34, 11.07], [0.59, 6.93, 12.63], [0.76, 10.49, 13.63], [2.13, 8.34, 15.18], [2.14, 11.06, 16.31], [2.11, 7.23, 17.74], [2.19, 9.82, 19.05], [2.19, 12.38, 20.32], [2.15, 8.53, 21.59], [2.17, 11.08, 22.87], [2.15, 7.24, 24.16], [2.15, 9.8, 25.4], [2.15, 12.37, 26.73], [3.57, 11.94, 3.39], [3.56, 9.39, 4.57], [3.56, 6.82, 5.86], [3.54, 10.65, 7.16], [3.53, 8.11, 8.43], [3.54, 11.93, 9.66], [3.58, 9.43, 10.94], [3.61, 6.88, 12.25], [3.62, 10.78, 13.7], [5.05, 8.46, 15.16], [5.01, 11.02, 16.41], [5.06, 7.28, 17.85], [5.03, 9.8, 19.02], [5.03, 12.38, 20.29], [5.02, 8.52, 21.6], [5.02, 11.08, 22.87], [5.02, 7.24, 24.16], [5.01, 9.8, 25.4], [5.01, 12.37, 26.73], [-0.72, 10.02, 2.64], [-0.72, 7.51, 3.92], [-0.73, 11.28, 5.26], [-0.72, 8.71, 6.48], [-0.76, 12.6, 7.79], [-0.74, 10.0, 9.15], [-0.69, 7.41, 10.37], [-0.75, 11.3, 11.68], [-1.58, 7.42, 13.9], [-2.15, 6.52, 15.98], [-2.15, 9.24, 17.15], [-2.18, 11.73, 18.37], [-2.1, 7.92, 19.67], [-2.14, 10.48, 20.93], [-2.12, 6.6, 22.24], [-2.13, 9.14, 23.52], [-2.14, 11.73, 24.8], [-2.14, 7.91, 26.11], [2.15, 3.61, 2.64], [2.14, 1.11, 3.92], [2.15, 4.86, 5.26], [2.15, 2.32, 6.46], [2.14, 6.17, 7.8], [2.16, 3.64, 9.08], [2.07, 1.13, 10.24], [2.15, 4.91, 11.73], [2.06, 2.3, 12.83], [2.4, 6.04, 14.08], [0.76, 0.25, 16.04], [0.78, 2.78, 17.08], [0.74, 5.28, 18.35], [0.75, 1.49, 19.7], [0.72, 4.05, 20.95], [0.73, 0.2, 22.24], [0.73, 2.74, 23.52], [0.72, 5.32, 24.81], [0.72, 1.51, 26.1], [2.14, 10.02, 2.63], [2.14, 7.52, 3.92], [2.12, 11.29, 5.27], [2.12, 8.72, 6.49], [2.11, 12.61, 7.78], [2.09, 10.03, 9.11], [2.08, 7.45, 10.45], [2.06, 11.21, 11.66], [2.28, 8.78, 12.84], [2.01, 12.53, 14.01], [0.34, 6.45, 15.29], [0.79, 9.24, 17.19], [0.76, 11.72, 18.39], [0.72, 7.9, 19.63], [0.74, 10.48, 20.93], [0.72, 6.6, 22.23], [0.73, 9.14, 23.51], [0.72, 11.73, 24.8], [0.72, 7.91, 26.11], [5.01, 10.02, 2.64], [5.0, 7.52, 3.92], [5.0, 11.28, 5.26], [4.98, 8.74, 6.47], [5.01, 12.57, 7.78], [5.0, 10.03, 9.04], [4.98, 7.49, 10.32], [5.03, 11.36, 11.64], [5.02, 8.91, 12.82], [3.68, 6.68, 16.06], [3.56, 9.14, 17.08], [3.61, 11.69, 18.35], [3.58, 7.89, 19.68], [3.61, 10.47, 20.93], [3.58, 6.6, 22.24], [3.58, 9.14, 23.51], [3.59, 11.73, 24.81], [3.58, 7.91, 26.11], [-0.7, 12.43, 14.12]]}, "run_times": ["search for forms and paths on the learned potential PET-MAD (175 atoms): 2,478 s on 16 vCPUs (Intel Xeon).", "r²SCAN relaxations of forms, paths and saddles in the DFT code, 11 runs (175 atoms): 21 to 82 s each on one H100.", "force constants on the learned potential PET-MAD, from which DFT's optimiser starts, 10 runs (175 atoms): 67 to 141 s each on 8 vCPUs (AMD EPYC, Intel Xeon).", "search for forms and paths on the learned potential PET-MAD, 6 runs (127 to 175 atoms): 3 to 247 s each on 8 vCPUs (AMD EPYC, Intel Xeon).", "r²SCAN single point, with a search for lower electronic states, in the DFT code, 15 runs (175 atoms): 50 to 71 s each on one H100.", "PBEsol stresses of the perfect crystal, for its lattice, in the DFT code (2 atoms): 5 s on 16 vCPUs (AMD EPYC).", "PBEsol single point, with a search for lower electronic states, in the DFT code, 7 runs (127 to 175 atoms): 18 to 35 s each on one H100.", "RPBE stresses of the perfect crystal, for its lattice, in the DFT code (2 atoms): 7 s on 16 vCPUs (AMD EPYC).", "RPBE single point, with a search for lower electronic states, in the DFT code, 8 runs (127 to 175 atoms): 18 to 32 s each on one H100.", "r²SCAN single point, with a search for lower electronic states, in the DFT code, 2 runs (128 to 176 atoms): 32 to 52 s each on one H200.", "PBEsol single point, with a search for lower electronic states, in the DFT code, 2 runs (128 to 176 atoms): 24 to 26 s each on one H200.", "RPBE single point, with a search for lower electronic states, in the DFT code (176 atoms): 27 s on one H200.", "r²SCAN relaxations of forms, paths and saddles in the DFT code, 5 runs (127 atoms): 175 to 662 s each on 8 vCPUs (AMD EPYC, Intel Xeon).", "r²SCAN single point, with a search for lower electronic states, in the DFT code, 6 runs (127 atoms): 196 to 388 s each on 16 vCPUs (AMD EPYC, AMD EPYC 9755, Intel Xeon 6975P-C)."]}